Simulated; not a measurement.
{"reaction": "CrO2Cl2 + CH3OH → CrO2(CH3O)Cl + HCl", "what": "Protolysis in the gas: the CH3O of CH3OH takes the place of Cl on Cr, and that leaves with its H.", "about": "One reaction of two uncharged molecules in the gas. The first is a precursor for atomic layer or chemical vapour deposition, a fragment of one or the product of its earlier exchanges, and the other a co-reactant, etchant, by-product or radical that it may meet. Such reactions run where doses overlap, and are only analogues of those on a surface. The reaction was listed by rule, so the same pair may react faster in another way, and its molecules may never have been made. Each is taken as a monomer, though some, such as BH3 and many of Al's, dimerise. Formulas show which atoms are joined, and no multiple bonds.", "method": {"program": "PySCF 2.15.1, in Gaussian basis sets with density fitting. Elements beyond Kr have scalar-relativistic core potentials, and lighter ones no relativity.", "search": "The learned potential OrbMol-v2 searched each molecule's shapes, conformers and spins. It sought the path from random guesses with the bonds half made, and by drawing the free molecules together, and followed each saddle down on both sides. Isomers of one complex are taken to interconvert freely.", "structures": "The lowest few forms of each molecule and the lowest path's saddles were relaxed in ωB97X-D3(BJ), in def2-TZVP with def2-SVP on C and H. So were that path's intermediates, and the reactants' complex and the deepest one where the potential binds them by over 34 kJ/mol, in one whole spin. That functional also gave the harmonic vibrations (by finite differences), the dipoles, the Mayer bond orders and the Hirshfeld charges, whose free atoms are spherical, spin-restricted Hartree–Fock ones.", "energies": "Single points on those structures in def2-TZVPD, with no counterpoise correction. ωB97M-V is the main method, and each molecule has the spin that is lowest in it. Open shells are unrestricted, and so is a singlet saddle, pair's complex or molecule with a partly filled d shell, where ωB97X-D3(BJ) finds that lower. Those states were tested for stability only in that functional, from which the others start. The d⁰ molecules of Cr, Ru and Os were tested too, unless a doubt says otherwise, but are taken as open shells only where all four functionals prefer that by 8 kJ/mol or more, since exact exchange favours it. Other singlet molecules are restricted and untested. r²SCAN has no exact exchange, and usually puts barriers too low. Spin–orbit coupling is left out, but for the levels of free O, OH and halogen atoms, which are from separate first-order PBE0 runs in our DFT code.", "CCSD(T)": "On restricted Hartree–Fock orbitals with a frozen core, in def2-TZVPP, plus MP2's change on going to def2-QZVPP. It isn't extrapolated to a complete basis. Transition metals' outer s and p shells, and the d shells of Ga to Br and In to I, are correlated in these valence bases with no counterpoise correction, which overbinds their saddles and complexes (by up to 26 kJ/mol, or 39%, in a few tests in MP2).", "thermal_terms": "Ideal gases at 1 bar, of rigid rotors with unscaled harmonic vibrations, each in one conformer. The entropy of modes under about 100 cm⁻¹ is damped by Grimme's formula. All the methods share these terms.", "rates": "Transition-state theory from the free reactants over each saddle, with Eckart's tunnelling. That is in series with their meeting, as hard spheres 5 Å across, and with the products' parting, by detailed balance with such a meeting (or for a single product, with its falling apart at kT/h). They're forward rates, in the limit of high pressure, with any complex in a steady state. An error of 10 kJ/mol changes one eightfold at 300 °C. The shared entropies' error can be tenfold too, and isn't in the spread."}, "known_errors": ["Against measurements on small molecules, ωB97M-V missed three of our five marks. Its reaction enthalpies are off by 7 kJ/mol on average (8%) in 27 cases with no transition metal, which passed, and by 20 (24%) in 14 with one, which missed. Its 16 rates of abstraction are off threefold on average, which passed. Its 12 other rates are off twentyfold, and their changes between like cases by 106%, which missed. The worst are its only two of transition metals: Ti(NMe2)4 with NH3 is ten million times too slow, for no known reason, and Fe(CO)4 with H2, which changes spin, 20,000 times too fast. Its 20 activation energies are off by 7 kJ/mol (42%), which missed. In that order CCSD(T), which lacks that Ti case, is off by 6%, 16%, elevenfold, eightfold and 21%. Four more cases have no calculated rate. Nearly all the rates are of silanes and germanes, and none is of Mo, W, Ru, Rh or Ir, nor of an exchange between centres, a silylation, an addition to an oxo or a transfer of O.", "In 47 random cases with a rate, most of them small, a separate search from other random starts gave one over ten times higher in 1 (2%), by 300,000 times, and over ten times lower in 2.", "DFT refines only the potential's lowest saddle for a stage, unless that fails. "], "molecules": {"CrO2Cl2": {"spin": "singlet", "reacting_bonds": ["Cr–Cl 2.11 Å, order 1.05"], "charges_e": ["Cr +0.70"], "dipole_D": 0.34, "symmetry_number": 2}, "CH3OH": {"spin": "singlet", "reacting_bonds": ["H–O 0.96 Å, order 0.98"], "dipole_D": 1.78, "symmetry_number": 1}, "CrO2(CH3O)Cl": {"spin": "singlet", "reacting_bonds": ["Cr–O 1.71 Å, order 1.05"], "charges_e": ["Cr +0.75"], "dipole_D": 3.19, "symmetry_number": 1}, "HCl": {"spin": "singlet", "reacting_bonds": ["H–Cl 1.28 Å, order 0.99"], "dipole_D": 1.26, "symmetry_number": 1}}, "reaction_enthalpy_at_298_K_kJ_mol": {"ωB97M-V": -8.1, "PW6B95-D3(BJ)": -4.5, "PBE0-D3(BJ)": -5.5, "r²SCAN-D4": -13.9, "CCSD(T)": -9.6, "range": "9.4 kJ/mol, 113% of their mean size", "signs": "agree"}, "of_which_zero_point_kJ_mol": -9.9, "reaction_entropy_at_298_K_J_mol_K": -9.0, "ωB97M-V_reaction_free_energy_at_1_bar_kJ_mol": {"100 °C": -4.4, "200 °C": -3.0, "300 °C": -1.8, "400 °C": -0.5}, "paths": [{"whole_spin": "singlet", "tries": 192, "path": "The lowest found. A lower one may exist.", "stages": [{"saddle_between": "the reactants' complex and the products' complex, by descents in DFT", "imaginary_mode_cm-1": "823i", "enthalpy_over_the_free_reactants_at_298_K_kJ_mol": {"ωB97M-V": 58.3, "PW6B95-D3(BJ)": 61.0, "PBE0-D3(BJ)": 52.4, "r²SCAN-D4": 40.5, "CCSD(T)": 52.6, "range": "20.5 kJ/mol, 39% of their mean size", "signs": "agree"}, "of_which_zero_point_kJ_mol": -8.8, "entropy_at_298_K_J_mol_K": -157.1, "parting": ["Cr–Cl 2.75 Å, order 0.47", "H–O 1.20 Å, order 0.41"], "forming": ["Cr–O 1.88 Å, order 0.66", "H–Cl 1.54 Å, order 0.54"], "charge_on_the_first_reactants_atoms_e": -0.11, "structure_Å": "Cr 0.00 0.00 0.00; Cl 1.03 0.85 -1.65; Cl -0.62 2.61 0.61; O -1.46 -0.27 -0.36; O 0.70 -1.36 0.11; C 1.30 0.05 2.62; H 2.21 0.54 2.24; H 1.10 0.38 3.65; H 1.41 -1.04 2.58; O 0.16 0.42 1.82; H -0.14 1.56 1.63"}]}], "rates": {"°C": [100, 200, 300, 400], "log10_rate_constant_cm3_per_molecule_and_s": {"ωB97M-V": [-22.7, -20.9, -19.7, -18.8], "PW6B95-D3(BJ)": [-23.0, -21.2, -19.9, -19.0], "PBE0-D3(BJ)": [-21.8, -20.2, -19.2, -18.4], "r²SCAN-D4": [-20.2, -18.9, -18.1, -17.4], "CCSD(T)": [-21.9, -20.3, -19.2, -18.4], "range": [2.8, 2.3, 1.8, 1.6]}, "ωB97M-V_log10_chance_per_collision": [-13.3, -11.6, -10.4, -9.6], "ωB97M-V_limited_at_300_°C_by": "a saddle", "ωB97M-V_tunnelling_factor_at_the_highest_saddle": [1.6, 1.3, 1.2, 1.2]}, "run_times": ["search over shapes, conformers and spins, with the learned potential OrbMol-v2, 4 runs (2 to 9 atoms): 10 to 26 s each on 4 vCPUs (AMD EPYC, Intel Xeon).", "ωB97X-D3(BJ) relaxations and vibrations, and single points in four functionals, in PySCF, 4 runs (5 to 9 atoms): 191 to 1,545 s each on 8 vCPUs (AMD EPYC, Intel Xeon).", "ωB97X-D3(BJ) relaxations and vibrations, and single points in four functionals, in PySCF, 2 runs (2 to 6 atoms): 8 to 31 s each on 4 vCPUs (AMD EPYC).", "search for a reaction's path, with the learned potential OrbMol-v2, 2 runs (11 atoms): 286 to 446 s each on 16 vCPUs (AMD EPYC).", "ωB97X-D3(BJ) saddle search and vibrations, and single points in four functionals, in PySCF (11 atoms): 1,603 s on 8 vCPUs (AMD EPYC).", "CCSD(T) in a triple-zeta basis, and MP2 in that and a quadruple-zeta one, in PySCF, 2 runs (9 to 11 atoms): 1,144 to 2,329 s each on 16 vCPUs (AMD EPYC, Intel Xeon).", "CCSD(T) in a triple-zeta basis, and MP2 in that and a quadruple-zeta one, in PySCF (5 atoms): 278 s on 8 vCPUs (AMD EPYC).", "CCSD(T) in a triple-zeta basis, and MP2 in that and a quadruple-zeta one, in PySCF, 2 runs (2 to 6 atoms): 4 to 21 s each on 4 vCPUs (AMD EPYC)."]}